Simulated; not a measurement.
{"formula": "BaP15", "space_group": "P-1", "property": "phonon spectrum", "method": {"name": "harmonic phonons by finite displacements in r²SCAN+rVV10", "program": "The DFT code for the forces and phonopy 4.13 for the interpolation, with our own scripts for the force constants and sums", "known_error": "In our tests on crystals that r²SCAN makes metals without moments, the entropy at 298 K was typically 2% from the measured one and at worst 13% too low (13 crystals), the highest optical frequency at Γ, without any longitudinal shift, typically 4% and at worst 14% (14), and the zone's boundary wasn't tested."}, "notes": ["The force constants are from frozen waves at 8 distinct wavevectors, on a superlattice that is at least 14 Å across. The softest waves were calculated again with more k-points.", "The electrons are smeared by 0.15 eV, which weakens any anomaly that comes from the Fermi surface.", "The sums over the modes are given whether or not the crystal survives to each temperature, and leave out anharmonicity, thermal expansion and the electrons' part.", "The k-points can move a metal's low modes far: in our tests a denser mesh raised one by half in one metal, and made a large imaginary one real in another.", "An instability that the Fermi surface causes between the calculated wavevectors could be missed, as could a weak one to a uniform strain.", "The Debye temperature is that of a Debye spectrum with the same mean frequency, and can lie far from the usual one, which rests on the sound waves.", "The dispersion's lines are in the reciprocal axes of the conventional cell, and run from Γ up to the wave that doubles the primitive cell. A point with * is interpolated, which is least sure for the lowest branches, and can make a real mode imaginary. Only the lowest and the highest modes are listed, and … stands for the rest.", "Wavevectors q are in the reciprocal axes of the conventional cell."], "structure": {"cell": {"a": 7.149, "b": 9.152, "c": 11.642, "alpha": 89.91, "beta": 101.51, "gamma": 107.97}, "sites": [["Ba", "2i", 0.2153, 0.2124, 0.5006], ["P", "2i", 0.0054, 0.3493, 0.9171], ["P", "2i", 0.0363, 0.8906, 0.1428], ["P", "2i", 0.0324, 0.433, 0.3272], ["P", "2i", 0.0934, 0.7703, 0.7965], ["P", "2i", 0.1245, 0.8973, 0.3327], ["P", "2i", 0.2221, 0.5779, 0.2176], ["P", "2i", 0.2531, 0.4985, 0.6802], ["P", "2i", 0.2763, 0.8841, 0.6717], ["P", "2i", 0.2998, 0.4608, 0.8753], ["P", "2i", 0.324, 0.9819, 0.083], ["P", "2i", 0.3318, 0.6938, 0.94], ["P", "2i", 0.3527, 0.7869, 0.3397], ["P", "2i", 0.3904, 0.2274, 0.127], ["P", "2i", 0.4538, 0.0953, 0.7827], ["P", "2i", 0.474, 0.7238, 0.6783]], "relaxed_in": "r²SCAN+rVV10", "starting_structure": "a guess, made by putting other elements into another crystal's structure, and relaxing or resizing it with learned potentials"}, "values": {"has_imaginary_modes": false, "highest_frequency_cm-1": 473, "optical_frequencies_at_gamma_cm-1": [56, 60, 62, 62, 63, 71, 73, 75, 77, 85, 86, 92, 95, 98, 100, 104, 109, 114, 117, 123, 126, 126, 130, 136, 139, 147, 147, 200, 202, 203, 208, 208, 218, 222, 223, 230, 232, 234, 237, 243, 244, 250, 254, 260, 261, 268, 273, 292, 293, 297, 303, 305, 307, 322, 322, 327, 335, 338, 340, 349, 351, 361, 363, 383, 383, 394, 395, 397, 398, 398, 401, 412, 413, 414, 415, 418, 420, 426, 428, 432, 435, 435, 437, 444, 446, 447, 449, 455, 458, 462, 468, 470, 473], "frequencies_at_zone_boundary_cm-1": {"q = (0, 0, 1/2)": [30, 31, 41, 45, 45, 57, 59, 64, 68, 72, 73, 80, 88, 91, 92, 97, 99, 102, 102, 111, 115, 118, 121, 127, 128, 131, 135, 138, 144, 150, 203, 203, 207, 208, 211, 219, 222, 223, 232, 234, 235, 237, 242, 244, 250, 254, 262, 262, 271, 272, 292, 293, 300, 301, 306, 307, 321, 323, 330, 333, 337, 340, 348, 351, 362, 362, 383, 384, 395, 395, 397, 398, 399, 400, 410, 413, 414, 418, 418, 420, 427, 427, 434, 434, 435, 437, 445, 445, 447, 449, 455, 458, 463, 467, 472, 472], "q = (1/2, 1/2, 1/2)": [37, 42, 50, 53, 54, 60, 61, 66, 69, 71, 74, 80, 82, 89, 90, 95, 98, 103, 105, 106, 111, 117, 117, 122, 126, 128, 135, 137, 148, 148, 189, 204, 206, 208, 211, 214, 219, 222, 222, 231, 232, 234, 242, 245, 250, 253, 254, 261, 267, 268, 289, 290, 298, 298, 303, 305, 314, 315, 325, 328, 337, 339, 345, 353, 361, 361, 383, 384, 394, 396, 397, 398, 399, 400, 410, 413, 414, 415, 418, 418, 428, 428, 434, 434, 436, 436, 445, 445, 448, 451, 455, 456, 463, 466, 471, 472], "q = (1/2, 1/2, 0)": [38, 42, 48, 49, 55, 60, 63, 63, 68, 70, 73, 76, 86, 89, 92, 94, 95, 104, 104, 106, 111, 114, 117, 125, 126, 131, 135, 136, 146, 150, 188, 200, 202, 205, 210, 215, 220, 220, 225, 230, 233, 234, 243, 244, 250, 253, 257, 259, 267, 268, 287, 291, 297, 300, 304, 305, 313, 315, 325, 329, 336, 340, 346, 352, 360, 362, 383, 384, 393, 397, 397, 397, 399, 401, 408, 414, 414, 415, 418, 420, 428, 428, 434, 435, 436, 436, 444, 446, 448, 451, 456, 456, 463, 466, 469, 473], "q = (0, 1/2, 0)": [41, 42, 47, 51, 51, 54, 67, 68, 75, 76, 76, 84, 85, 86, 87, 93, 93, 103, 121, 125, 129, 132, 133, 134, 142, 143, 145, 146, 166, 173, 176, 178, 196, 202, 205, 209, 214, 215, 222, 225, 227, 228, 235, 237, 256, 256, 259, 268, 268, 271, 290, 292, 298, 300, 303, 306, 315, 319, 326, 326, 337, 337, 351, 352, 360, 362, 386, 386, 398, 398, 405, 405, 407, 409, 411, 411, 417, 418, 419, 420, 428, 428, 435, 436, 439, 439, 441, 442, 446, 448, 450, 451, 452, 453, 460, 462], "q = (1/2, 0, 1/2)": [42, 50, 51, 51, 59, 59, 66, 68, 68, 76, 79, 81, 86, 86, 89, 92, 95, 103, 124, 125, 129, 130, 131, 133, 142, 142, 144, 145, 169, 172, 175, 175, 179, 196, 205, 206, 218, 220, 224, 226, 226, 227, 236, 237, 254, 255, 257, 260, 266, 267, 285, 287, 299, 299, 304, 305, 309, 311, 324, 325, 337, 337, 351, 351, 359, 361, 386, 386, 397, 400, 403, 405, 408, 409, 412, 412, 418, 418, 420, 420, 429, 429, 435, 435, 439, 440, 442, 443, 446, 447, 450, 452, 452, 453, 460, 461], "q = (0, 1/2, 1/2)": [43, 46, 49, 51, 52, 55, 64, 68, 72, 73, 80, 83, 84, 86, 87, 87, 96, 105, 123, 125, 129, 133, 134, 134, 142, 144, 144, 146, 168, 170, 176, 178, 201, 203, 207, 207, 214, 216, 222, 224, 228, 229, 235, 239, 256, 256, 264, 265, 268, 271, 291, 291, 298, 299, 303, 307, 316, 318, 326, 327, 336, 337, 350, 353, 360, 362, 386, 387, 398, 398, 404, 406, 407, 409, 411, 412, 418, 418, 418, 419, 428, 429, 435, 436, 438, 439, 442, 443, 447, 447, 450, 450, 452, 453, 460, 462], "q = (1/2, 0, 0)": [43, 46, 51, 56, 57, 60, 68, 71, 72, 76, 77, 78, 85, 87, 88, 91, 93, 104, 124, 126, 128, 131, 131, 132, 142, 142, 144, 146, 169, 172, 174, 176, 183, 191, 205, 205, 217, 220, 224, 226, 227, 227, 233, 238, 254, 254, 258, 259, 266, 266, 286, 288, 299, 300, 304, 306, 309, 309, 323, 327, 337, 337, 350, 352, 360, 360, 386, 387, 397, 399, 403, 405, 408, 408, 411, 412, 417, 418, 420, 420, 428, 429, 435, 436, 439, 440, 441, 443, 447, 447, 450, 451, 452, 452, 460, 460]}, "dispersion_cm-1": {"(ζ, 0, 0)": {"ζ = 0": [0, 0, 0, 56, 60, 62, 62, 63, 71, 73, 75, 77, 85, 86, 92, 95, 98, "…", 458, 462, 468, 470, 473], "ζ = 1/4*": [25, 36, 48, 51, 60, 60, 65, 69, 73, 76, 77, 80, 85, 86, 90, "…", 454, 457, 460, 464, 466], "ζ = 1/2": [43, 46, 51, 56, 57, 60, 68, 71, 72, 76, 77, 78, 85, 87, 88, "…", 450, 451, 452, 452, 460, 461]}, "(0, ζ, 0)": {"ζ = 0": [0, 0, 0, 56, 60, 62, 62, 63, 71, 73, 75, 77, 85, 86, 92, 95, 98, "…", 458, 462, 468, 470, 473], "ζ = 1/4*": [19, 25, 47, 58, 60, 61, 66, 68, 72, 76, 78, 81, 82, 87, 89, "…", 454, 457, 460, 464, 466], "ζ = 1/2": [41, 42, 47, 51, 51, 54, 67, 68, 75, 76, 76, 84, 85, 87, 87, "…", 451, 452, 453, 460, 462]}, "(0, 0, ζ)": {"ζ = 0": [0, 0, 0, 56, 60, 62, 62, 63, 71, 73, 75, 77, 85, 86, 92, 95, 98, "…", 458, 462, 468, 470, 473], "ζ = 1/4*": [18, 19, 26, 50, 55, 59, 62, 67, 68, 73, 75, 81, 84, 87, 93, "…", 458, 462, 467, 471, 473], "ζ = 1/2": [30, 31, 41, 45, 45, 57, 59, 64, 69, 72, 73, 80, 88, 91, 92, "…", 458, 463, 467, 472, 472]}}, "density_of_states": {"bin_width_cm-1": 25, "percent_of_modes": [0, 3, 7, 8, 5, 7, 2, 3, 6, 6, 6, 4, 5, 5, 3, 5, 9, 10, 7]}, "mean_frequency_cm-1": 265, "mean_frequency_by_element_cm-1": {"Ba": 79, "P": 277}, "debye_temperature_of_the_mean_frequency_K": 508, "widest_gap_cm-1": 20, "branch_groups": [{"branches": 50, "range_cm-1": [0, 274], "kinetic_energy_percent": {"P": 88, "Ba": 12}}, {"branches": 14, "range_cm-1": [285, 353], "kinetic_energy_percent": {"P": 100}}, {"branches": 2, "range_cm-1": [359, 363], "kinetic_energy_percent": {"P": 100}}, {"branches": 2, "range_cm-1": [383, 387], "kinetic_energy_percent": {"P": 100}}, {"branches": 28, "range_cm-1": [393, 473], "kinetic_energy_percent": {"P": 100}}], "zero_point_energy_meV_per_atom": 49.3, "vibrational_free_energy_meV_per_atom": {"50 K": 49, "100 K": 46, "200 K": 33, "298 K": 10, "600 K": -97, "1000 K": -298}, "vibrational_entropy_J_per_K_mol_atoms": {"50 K": 2.8, "100 K": 7.8, "200 K": 17.7, "298 K": 25.6, "600 K": 41.6, "1000 K": 54.0}, "isochoric_heat_capacity_J_per_K_mol_atoms": {"50 K": 4.8, "100 K": 10.4, "200 K": 18.1, "298 K": 21.3, "600 K": 23.9, "1000 K": 24.6}, "isochoric_specific_heat_at_298_K_J_per_g_K": 0.565, "mean_on_site_force_constant_N_per_m": {"Ba": 60, "P": 172}, "rms_displacement_along_one_axis_at_298_K_Å": {"Ba": 0.121, "P": 0.12}, "rms_displacement_along_one_axis_at_0_K_Å": {"Ba": 0.043, "P": 0.055}, "rms_displacement_by_axis_at_298_K_Å": {"Ba": {"a": 0.12, "b": 0.126, "c": 0.117}, "P": {"a": 0.125, "b": 0.118, "c": 0.127}}}, "ground_state": {"method": "r²SCAN+rVV10", "program": "dft", "energy_above_hull_meV_per_atom": 49, "magnetic_order": "none"}, "notes_on_the_results": {"notes": ["The zone's boundary is listed only where a wave doubles the cell. The softest mode there has 70% of its kinetic energy on P and 30% on Ba. P moves furthest.", "The remaining notes are on the crystal's structure and ground state.", "The ground state's Fermi level lies about 0.6 eV above a gap of about 0.9 eV, with 2 electrons between them for every 32 atoms."]}, "run_times": {"this_property": ["r²SCAN+rVV10 single point, 578 runs: from 27 s (32 atoms, 96 k-points) to 4.9 min (64 atoms, 48 k-points) on 16 vCPUs, summing to 20 h.", "phonopy, phonon spectrum and thermal properties from given force constants (32 atoms): 3 s on 4 vCPUs (Intel Xeon).", "phonopy, phonon density of states from given force constants (32 atoms): 2 s on 4 vCPUs (Intel Xeon).", "phonopy, phonon dispersion from given force constants (32 atoms): 1 s on 4 vCPUs (Intel Xeon).", "Together these used 319 vCPU-hours."]}}